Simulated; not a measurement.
{"series": "Adsorption of light diatomic gases on a free monolayer of MoS₂, with one top S in 16 missing", "what_changes": "the molecule", "about": "These values are gathered from the members' own records, and the series may have further members that aren't given here. A pair of members is compared in the methods that have both. The methods disagree on it if two put it in opposite orders, each by more than any stated margin, and it's otherwise too close to tell if one is within that margin. Signs are counted likewise. A percentage is null where the mean size is within the margin. Agreement between methods doesn't show that they're right.", "quantities": [{"quantity": "adsorption energy, in eV", "methods_and_checks": ["Plane-wave PAW DFT, with one adsorbate in a periodic slab's cell. A learned potential proposed the poses, r²SCAN+rVV10 relaxed the best, and the other functionals took its lowest structure, which they relaxed again on metals and left as it was elsewhere, so another form may be lower in them. Each value is for the lowest structure found in which the adsorbate stays whole, counted from the clean slab and the free adsorbate, and is negative for binding. A member that reacted in every start, or in effect in its lowest structure, is missing. Reactions weren't searched for and no barrier was calculated, so a member with no remark on a lower product may be only metastable too. Members can also differ in their cell, as each one's coverage shows, and unlike surfaces in their slab's thickness and in how fully they're ended."], "members": [{"member": "H2", "note": "0.7 per nm²; no bond to the surface; the search also met a lower product of a reaction, at -0.27 eV in r²SCAN+rVV10; its class is unchecked against measurements", "r²SCAN+rVV10": -0.03, "rev-vdW-DF2": -0.05, "RPBE-D3": -0.06, "HSE06-D3": -0.07, "ωB97M-V": -0.05}, {"member": "N2", "note": "0.7 per nm²; no bond to the surface; its class is unchecked against measurements", "r²SCAN+rVV10": -0.14, "rev-vdW-DF2": -0.13, "RPBE-D3": -0.16, "HSE06-D3": -0.2, "ωB97M-V": -0.17}, {"member": "CO", "note": "0.7 per nm²; C bonded to the surface's Mo at 2.27 Å; its class is unchecked against measurements", "r²SCAN+rVV10": -1.26, "rev-vdW-DF2": -1.09, "RPBE-D3": -0.91, "HSE06-D3": -1.25, "ωB97M-V": -1.09}, {"member": "NO", "note": "0.7 per nm²; N bonded to the surface's Mo at 2.13 Å; its class is unchecked against measurements", "r²SCAN+rVV10": -2.69, "rev-vdW-DF2": -2.64, "RPBE-D3": -2.29, "HSE06-D3": -2.51, "ωB97M-V": -2.49}, {"member": "O2", "note": "0.7 per nm²; O bonded to the surface's Mo at 2.04 Å; its class is unchecked against measurements", "r²SCAN+rVV10": -2.21, "rev-vdW-DF2": -2.25, "RPBE-D3": -1.57, "HSE06-D3": -2.02, "ωB97M-V": -2.39}], "agreement": {"margin": 0.05, "all methods": {"on_each_member's_sign": {"agree": 4, "disagree": 0, "too_close_to_tell": 1}, "on_each_pair's_order": {"agree": 10, "disagree": 0}}, "rev-vdW-DF2 against r²SCAN+rVV10": {"on_each_member's_sign": {"agree": 4, "disagree": 0, "too_close_to_tell": 1}, "on_each_pair's_order": {"agree": 10, "disagree": 0}, "mean_difference": 0.034, "mean_absolute_difference_as_percent_of_the_mean_size": 4.6, "mean_absolute_difference_in_changes_between_members_as_percent_of_their_mean_size": 6.6}, "RPBE-D3 against r²SCAN+rVV10": {"on_each_member's_sign": {"agree": 4, "disagree": 0, "too_close_to_tell": 1}, "on_each_pair's_order": {"agree": 10, "disagree": 0}, "mean_difference": 0.268, "mean_absolute_difference_as_percent_of_the_mean_size": 22.7, "mean_absolute_difference_in_changes_between_members_as_percent_of_their_mean_size": 23.8}, "HSE06-D3 against r²SCAN+rVV10": {"on_each_member's_sign": {"agree": 4, "disagree": 0, "too_close_to_tell": 1}, "on_each_pair's_order": {"agree": 10, "disagree": 0}, "mean_difference": 0.056, "mean_absolute_difference_as_percent_of_the_mean_size": 7.6, "mean_absolute_difference_in_changes_between_members_as_percent_of_their_mean_size": 9.7}, "ωB97M-V against r²SCAN+rVV10": {"on_each_member's_sign": {"agree": 4, "disagree": 0, "too_close_to_tell": 1}, "on_each_pair's_order": {"agree": 10, "disagree": 0}, "mean_difference": 0.028, "mean_absolute_difference_as_percent_of_the_mean_size": 9.5, "mean_absolute_difference_in_changes_between_members_as_percent_of_their_mean_size": 13.0}}}]}